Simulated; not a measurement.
{"film": "amorphous In–Ga–Zn oxide (In:Ga:Zn = 5:1:6)", "defect": "one F in place of an O", "series": "F atoms in place of O in amorphous In–Ga–Zn oxide (In:Ga:Zn = 5:1:6), from site to site", "method": "Plane-wave PAW DFT in our DFT code, at the one k-point (¼, ¼, ¼) and at the film's own fixed lattice. r²SCAN found the structures, with the middle of a smooth cutoff at 330 eV in the searches and then at 540 eV. HSE06, DD-PBE0 and HISS are single points at those structures, at 510 eV. DD-PBE0 has 1/ε∞ = 0.256 of exact exchange, by the film's calculated ε∞, and HISS is a double range-separated hybrid. An even number of electrons was relaxed without spin, and then tested for a lower magnetic state in r²SCAN, but not in the hybrids. \"HSE06, relaxed\" is no single point, but has each structure converged again in HSE06. At each charge DFT relaxed starting structures about the site. Where a first round of those gave a form of the wanted sort, with an even number of electrons, a learned potential proposed more. The lowest form of that sort was taken, which needn't be the lowest in the cell. Where hops were searched, it then settled, step by step, into any lower minimum that it reaches with its charge kept, either over less than 0.2 eV or, if that minimum is no hop away, by a way no higher than its lowest hop. The film wasn't annealed about it. At +1 it's the ion F⁻ at the chosen O's site, or within 2.5 Å of it. At −1, r²SCAN searched for a form that traps two further electrons on metals, of which one lies within 4.2 Å of that site or of the ion. Where there is none, or the level (+1/−1) lies over the conduction edge, it's a shallow donor as far as this search shows, and any such trap is at most metastable. Its starts had the ion at or beside its site, so that form and level are for an ion that has had no time to diffuse away. Parting into a neutral vacancy and a distant ion is often lower, and is estimated apart, where both were calculated. That adds the vacancy's formation energy to that of the added ion that is its cell's lowest in r²SCAN, with no interaction or barrier. Charge 0 wasn't searched, since all three traps of one electron that we tested gave it to the band in a larger cell. A hop moves the defect by over 1.5 Å, or changes which anions are bonded to each other. It keeps its charge all the way, and in r²SCAN has a barrier back of at least 0.15 eV. Ways on which the charge leaves for a band weren't aimed at, and don't count. A move of under 2.5 Å counts only if the ion both loses a metal and gains one. Changing places with an O was hardly searched. A hop may only cross the void that it's in, and leaving that can take several times as much, so the lowest doesn't show how mobile it is. Its hops were aimed at places between the film's atoms. Most leave its own site vacant, though an O may move in. Those by way of a second vacancy, which may be far lower, weren't searched. A hop's barrier is r²SCAN's highest saddle over the start, with no zero-point energy or correction for images. Where it has several, those within 0.1 eV of that one were tested too, and some lower ones, as where its prefactor is large. Its rate adds the waiting time over any of them that lengthens the wait by a quarter or more in some method. An untested one may still be the slowest. A rate is along that one way, and counts no time in any minimum but the start. A hop's end may fall further. A single hop may be undone, so these aren't the activation energies of diffusion. Climbing-image nudged elastic bands (NEBs) ran towards the likeliest neighbouring minima. A saddle was sought at each hump, and any that converged was relaxed down both sides, until saddles, or NEBs with no hump, joined the two ends, or a few rounds had run. The lowest hops found are given, with each sort of end in turn. Rates are from harmonic transition-state theory with quantum modes and no thermal expansion, times Skodje and Truhlar's tunnelling factor for a parabolic barrier. A prefactor is one saddle's rate divided by exp(−barrier/kT), so it includes the zero-point energy, which the barrier leaves out. Every method's rate has r²SCAN's prefactor, in which any other mode within 15 cm⁻¹ of zero counts as 15. The modes are the whole cell's, at the lower cutoff. Structures and charges are r²SCAN's. A way that was still unjoined after a few rounds of NEBs was dropped, unless those put it under every joined hop, in which case more were run. In, Ga and Zn count as bonded to O, F or N within 2.65, 2.35 and 2.5 Å, and to Cl within 0.35 more. Two anions are bonded within 2.1 Å, or 2.3 with Cl. A metal's count of O leaves out an added O₂. Its bond to O is broken or made if it passes that length by 0.15 Å on both sides.", "film's_making": "The film is modelled by 7 cubic, periodic and stoichiometric cells of 162 atoms, with no surface and no hydrogen of their own. A learned potential cooled each from a melt, at 10 K/ps from 1,900 to 700 K, at no pressure. 1 more of this film's cells was dropped for beginning to crystallise. r²SCAN relaxed the cells to zero pressure, though a cube keeps a shear stress of about 1 GPa, and aged them: it put a vacancy (neutral, and +2) or a proton at each O, or a hydride beside each metal atom, relaxed, undid that and relaxed again, and kept any form that was over 0.04 eV lower with no O–O or metal–metal bond. A wider search can still find lower ones. A sputtered or ALD film isn't made so, and its structure may differ.", "known_errors": "At 14 sites of seven such defects in two compositions, r²SCAN's search was repeated with about twice the starts and paths. Two, of F and Cl in an O's place, found lower starts and hadn't ended. Of the others' 14 lowest barriers, eight stayed within 0.05 eV, and six fell, by 3 to 23%, so a lower hop is often missed. Converged again in cells four times as large, in r²SCAN at the lower cutoff, 13 barriers moved by 0.06 eV (root mean square; 4% of their mean), and one of them by about 20%. Another, which moves 26 atoms, didn't converge there. At the same structures, 94 r²SCAN barriers, none of them O₂'s, differed in VASP by 0.05 eV (root mean square; 4% of their mean), and the oxide ion's by 9%. Against the RPA at the same structures, 131 barriers of F, Cl, N₂ and the oxide ion differed by 8% in r²SCAN, 4% in HSE06, 5% in DD-PBE0 and 14% in HISS (root mean squares, over their mean of 1.3 eV). These defects' prefactors weren't tested, and nor was the harmonic approximation.", "lab_check": "We know of no measured barrier or rate that is surely this defect's, so these values are unchecked.", "cell": {"atoms": "In30 Ga6 Zn36 O90", "side_Å": 12.78, "film's_density_g/cm³": 6.14}, "site": "cell 5, site 76 (Zn4), an O that was chosen at random, apart from its cell's others", "charges": [{"charge": "+1", "start": {"it_is": "a fluoride ion", "its_anions": [{"atom": "F", "its_metals_(and_how_many_O_each_has)": "Zn at 1.98 Å (3 O), Zn at 2.03 Å (3 O), Zn at 2.06 Å (3 O)", "Bader_charge_e": -0.8}]}, "search": "18 relaxations at neighbouring places, 18 NEBs and 12 saddles, some of which may be the same", "hops": [{"hop": "F moves to another place", "its_move_Å": 4.06, "its_metals": {"kept": "none", "lost": "Zn3", "gained": "In2Zn"}, "from_its_site_at_the_start_and_the_end_Å": [0.5, 4.1], "an_O_ends_within_1_Å_of_where_it_was": false, "saddles_on_the_way": 2, "film's_change": {"furthest_move": "F by 4.06 Å", "move_over_0.5_Å": "1 F and 2 O", "bonds_broken": "2 In–O and 1 Zn–O", "bonds_made": "2 Zn–O"}, "saddle": {"its_unstable_mode_moves_most": "F", "its_anions": [{"atom": "F", "its_metals_(and_how_many_O_each_has)": "Zn at 2.02 Å (3 O), In at 2.15 Å (5 O), In at 2.64 Å (5 O)", "Bader_charge_e": -0.8}], "atoms_within_3.5_Å_of_the_moving_F_xyz": "F 0.00 0.00 0.00; Zn -0.17 -1.64 1.16; In 1.16 1.10 -1.44; O -0.75 0.05 2.30; O -0.84 0.79 -2.24; In -1.00 1.94 1.49; Zn -2.37 0.16 -1.22; O 2.30 -1.18 -0.75; Zn 2.56 -0.42 1.01; O 2.72 1.29 0.02; O -2.75 1.34 0.35; O -0.15 -3.11 -0.27", "imaginary_wavenumber_cm⁻¹": 70}, "end": {"it_is": "a fluoride ion", "its_anions": [{"atom": "F", "its_metals_(and_how_many_O_each_has)": "In at 2.06 Å (4 O), In at 2.13 Å (5 O), Zn at 2.23 Å (4 O)", "Bader_charge_e": -0.79}]}, "end_over_the_start_eV": {"r²SCAN": 1.62, "HSE06": 1.63, "DD-PBE0": 1.63, "HISS": 1.58, "HSE06, relaxed": 1.6}, "barrier_eV": {"r²SCAN": 1.94, "HSE06": 1.89, "DD-PBE0": 1.89, "HISS": 1.88, "HSE06, relaxed": 1.87}, "barrier's_range_across_methods": {"eV": 0.07, "percent_of_their_mean": 4}, "zero-point_change_eV": 0.02, "rates": {"100 °C": {"prefactor_THz": 8.0, "log10_of_the_rate_per_second": {"r²SCAN": -13.3, "HSE06": -12.6, "DD-PBE0": -12.6, "HISS": -12.4, "HSE06, relaxed": -12.4}, "range_in_decades": 0.9}, "250 °C": {"prefactor_THz": 9.7, "log10_of_the_rate_per_second": {"r²SCAN": -5.7, "HSE06": -5.2, "DD-PBE0": -5.2, "HISS": -5.1, "HSE06, relaxed": -5.1}, "range_in_decades": 0.7}, "400 °C": {"prefactor_THz": 11.0, "log10_of_the_rate_per_second": {"r²SCAN": -1.5, "HSE06": -1.1, "DD-PBE0": -1.1, "HISS": -1.0, "HSE06, relaxed": -1.0}, "range_in_decades": 0.5}}}], "barriers_of_the_other_hops_that_were_found,_in_r²SCAN_at_the_lower_cutoff_eV": [2.56, 2.97], "notes": ["r²SCAN's search also met a minimum 0.47 eV under the start, with the defect 3.3 Å away and 2 of the atoms moved by over 0.5 Å."]}], "note_on_the_runs": "A run of rough relaxations has up to four, with the time of all and the steps of the longest.", "run_times": ["rough r²SCAN relaxations of a search, in our DFT code, 5 runs (162 atoms): 508 to 1,801 s each on 4 vCPUs (AMD EPYC, AMD EPYC 9755, Intel Xeon).", "rough r²SCAN bands, with their saddles and descents, in our DFT code, 18 runs (162 atoms): 229 to 5,744 s each on 4 vCPUs (AMD EPYC, AMD EPYC 9755, Intel Xeon).", "r²SCAN saddle search and single point, in our DFT code (162 atoms): 269 s on 8 vCPUs (AMD EPYC 9755).", "single points in HSE06, DD-PBE0, HISS, with the search for lower states, in our DFT code, 2 runs (162 atoms): 41 to 54 s each on one H100.", "HSE06 saddle search and single point, in our DFT code (162 atoms): 39 s on one H100.", "r²SCAN relaxation and single point, in our DFT code (162 atoms): 218 s on 8 vCPUs (AMD EPYC 9755).", "HSE06 relaxation and single point, in our DFT code (162 atoms): 29 s on one H100.", "the whole cell's rough r²SCAN force constants, by finite differences, in our DFT code, 2 runs (162 atoms): 181 to 191 s each on one H100."]}